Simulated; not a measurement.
{"formula": "Ra2Nb2O7", "space_group": "Cmc2_1", "property": "Bader charges", "method": {"name": "r²SCAN, with Bader's analysis of the density", "program": "our DFT code", "known_error": "In our tests on over 100 crystals, our DFT code's and VASP's mean charges of an element differed by 0.01 e in the median, and by about 0.3 e at most, in perchlorates, where our DFT code's match a calculation with all the electrons."}, "notes": ["Sites are numbered by element in the order of the structure's list, and are given only where an element's atoms differ by 0.05 e or more.", "A Bader charge is not an oxidation state: in a salt it's usually smaller, and in an alloy it also counts how the atoms share the space.", "Our own script averages the atoms' charges, and gives any maximum of the density on a bond between two like atoms of a non-metal or metalloid to those atoms.", "The values leave out spin–orbit coupling.", "The remaining notes are on the crystal's structure and ground state.", "Nearly all the compounds of Ra from which the hull is built are copies of like elements' compounds, so a missing competing phase is likelier than usual.", "In a wide-gap oxide of Ti, V, Nb, Ta, Mo or W, the gap in r²SCAN is typically 0 to 15% below the measured edge of absorption, by our tests."], "caution": "The crystal's structure or ground state is in some doubt; see the notes after the results.", "structure": {"cell": {"a": 3.996, "b": 27.811, "c": 6.347}, "sites": [["Ra", "4a", 0, 0.0497, 0], ["Ra", "4a", 0, 0.1994, 0.3841], ["Nb", "4a", 0, 0.3358, 0.4132], ["Nb", "4a", 0, 0.4322, 0.988], ["O", "4a", 0, 0.0594, 0.5272], ["O", "4a", 0, 0.1526, 0.9561], ["O", "4a", 0, 0.2869, 0.6115], ["O", "4a", 0, 0.2992, 0.1808], ["O", "4a", 0, 0.386, 0.7847], ["O", "4a", 0, 0.4036, 0.2762], ["O", "4a", 0, 0.4889, 0.8232]], "relaxed_in": "r²SCAN", "starting_structure": "a guess, made by putting other elements into another crystal's structure, with its cell estimated from like compounds, by learned potentials and a fit to DFT's volumes"}, "values": {"mean_charges_e": {"Ra": 1.67, "Nb": 2.76, "O": -1.27}, "charges_of_unlike_sites_e": {"O1": -1.31, "O2": -1.3, "O3": -1.25, "O4": -1.19, "O5": -1.21, "O6": -1.33, "O7": -1.29}, "mean_basin_volumes_Å3": {"Ra": 26.1, "Nb": 10.0, "O": 14.9}}, "ground_state": {"method": "r²SCAN", "program": "our DFT code", "energy_above_hull_meV_per_atom": 14, "magnetic_order": "none"}, "notes_on_the_results": {"notes": ["The remaining notes are on the crystal's structure and ground state.", "The crystal's relaxation moved far from the starting structure."]}, "run_times": {"this_property": ["Our DFT code, r²SCAN single point with Bader charges (22 atoms, 120 k-points): 2.2 min on 4 vCPUs (Intel Xeon)."]}}